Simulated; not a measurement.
{"material": "amorphous Si₇₈Y₂₂ oxynitride with 38% N", "family": "silicate, aluminate and oxynitride glasses", "design": {"Al": 0, "Mg": 0, "Sr": 0, "La": 0, "Y": 22, "Sc": 0, "Ta": 0, "Ti": 0, "nitrogen": 38}, "nominal_atomic_percent": {"Si": 30.14, "Y": 8.5, "O": 38.05, "N": 23.32}, "method": "One small cell of this glass, which a learned potential quenched from the melt. r²SCAN in the DFT code relaxed the atoms without spin, in a cell whose volume the potential had set, and HSE06 was run on the result. A gap lies between a cell's highest filled and lowest empty levels at Γ, so tail and defect states count. The formation energy is from the elements' crystals and O₂ and N₂ molecules, with no correction. The quench is many orders of magnitude faster than any real melt's, and the glass has no hydrogen or pores, so a deposited film may be denser or lighter. This composition may crystallise, unmix or lose nitrogen when it is really melted.", "check_against_measurements": "None of these values has been checked against measurements.", "atoms_in_the_cell": {"N": 19, "O": 32, "Si": 25, "Y": 7}, "shows_crystalline_order": false, "formation_energy_ev_per_atom": -2.334, "r2scan_gap_ev": 3.564, "hse06_gap_ev": 4.496, "relaxation": {"converged": true, "steps": 6, "energy_change_ev": -0.107, "largest_force_left_ev_per_angstrom": 0.026}, "structure_from_the_learned_potential": {"cubic_cell_side_angstrom": 10.215, "positions_angstrom": {"N": [[5.396, 7.504, 3.178], [2.863, 2.358, 4.813], [5.468, 5.627, 1.224], [8.047, 6.242, 2.546], [9.406, 3.866, 1.924], [5.715, 0.089, 3.096], [9.176, 2.845, 9.498], [3.576, 4.805, 6.257], [8.34, 4.216, 4.717], [3.371, 5.039, 3.518], [4.679, 6.998, 6.49], [9.233, 8.731, 6.752], [6.072, 5.353, 3.993], [2.259, 7.267, 4.756], [0.33, 5.235, 4.133], [1.206, 0.193, 5.588], [0.474, 5.087, 9.871], [7.957, 1.604, 2.398], [5.502, 3.215, 9.877]], "O": [[6.436, 9.197, 6.43], [9.634, 8.114, 0.093], [1.231, 9.298, 8.042], [3.408, 9.595, 4.021], [2.046, 6.646, 7.415], [7.68, 7.426, 5.004], [8.082, 9.165, 2.043], [4.613, 1.794, 7.464], [4.925, 5.595, 8.76], [7.999, 10.001, 4.561], [3.173, 4.825, 0.317], [0.488, 1.524, 1.27], [7.107, 1.683, 8.187], [3.211, 2.051, 1.62], [1.571, 6.307, 2.021], [4.847, 8.727, 8.58], [0.504, 3.029, 5.939], [5.078, 0.733, 9.806], [3.704, 8.665, 1.664], [3.851, 9.556, 6.477], [6.359, 4.68, 6.656], [5.355, 3.137, 4.8], [7.989, 5.237, 0.007], [2.217, 7.188, 10.023], [0.911, 8.987, 3.286], [2.114, 2.22, 9.34], [7.024, 7.687, 0.298], [8.217, 0.036, 9.787], [9.706, 1.072, 7.716], [2.252, 0.009, 0.223], [0.204, 2.01, 3.702], [9.884, 5.148, 6.997]], "Si": [[5.594, 1.924, 8.771], [9.553, 2.161, 2.314], [6.645, 4.245, 5.085], [9.054, 4.927, 3.203], [0.179, 9.937, 6.974], [5.032, 8.56, 6.992], [8.247, 8.873, 0.451], [1.821, 5.963, 3.635], [1.891, 9.05, 4.538], [9.867, 4.456, 5.544], [1.246, 1.855, 4.926], [3.002, 6.536, 6.168], [4.981, 5.429, 7.101], [4.59, 9.013, 2.976], [7.484, 0.137, 3.038], [7.195, 6.167, 1.038], [7.923, 8.87, 5.742], [1.807, 5.724, 0.438], [4.761, 4.635, 10.129], [4.836, 5.818, 2.942], [8.55, 1.412, 8.897], [2.02, 1.574, 0.651], [6.911, 6.833, 3.747], [3.68, 3.827, 4.837], [9.287, 4.225, 0.237]], "Y": [[1.275, 8.662, 1.267], [4.665, 0.974, 5.277], [5.336, 1.76, 1.464], [0.699, 3.412, 8.204], [0.21, 7.183, 8.249], [3.146, 0.246, 8.432], [4.48, 7.564, 0.013]]}}, "structure_relaxed_by_dft": {"cubic_cell_side_angstrom": 10.215, "positions_angstrom": {"N": [[5.413, 7.511, 3.205], [2.864, 2.365, 4.804], [5.489, 5.618, 1.235], [8.056, 6.251, 2.565], [9.399, 3.859, 1.924], [5.708, 0.099, 3.115], [9.13, 2.848, 9.494], [3.607, 4.827, 6.225], [8.346, 4.208, 4.707], [3.385, 5.031, 3.512], [4.722, 7.002, 6.474], [9.241, 8.743, 6.758], [6.076, 5.37, 4.029], [2.276, 7.259, 4.732], [0.338, 5.224, 4.127], [1.213, 0.193, 5.602], [0.479, 5.05, 9.876], [7.953, 1.61, 2.418], [5.515, 3.208, 9.861]], "O": [[6.446, 9.21, 6.455], [9.608, 8.127, 0.09], [1.21, 9.306, 8.07], [3.416, 9.586, 4.04], [2.081, 6.714, 7.376], [7.689, 7.434, 5.025], [8.066, 9.174, 2.055], [4.588, 1.781, 7.472], [4.941, 5.604, 8.745], [8.004, 10.015, 4.573], [3.205, 4.861, 0.298], [0.448, 1.505, 1.242], [7.087, 1.654, 8.156], [3.154, 2.091, 1.616], [1.571, 6.291, 2.013], [4.841, 8.704, 8.591], [0.497, 3.016, 5.926], [5.084, 0.74, 9.807], [3.709, 8.652, 1.684], [3.862, 9.538, 6.497], [6.38, 4.646, 6.653], [5.352, 3.14, 4.786], [8.0, 5.256, 0.02], [2.185, 7.186, 10.011], [0.903, 9.007, 3.282], [2.086, 2.194, 9.332], [7.003, 7.69, 0.32], [8.199, 0.048, 9.809], [9.702, 1.087, 7.721], [2.27, 0.009, 0.251], [0.232, 1.984, 3.678], [9.904, 5.16, 6.973]], "Si": [[5.588, 1.919, 8.756], [9.547, 2.151, 2.315], [6.654, 4.231, 5.076], [9.06, 4.925, 3.197], [0.182, 9.944, 6.989], [5.048, 8.564, 7.001], [8.235, 8.885, 0.466], [1.831, 5.953, 3.618], [1.89, 9.043, 4.52], [9.875, 4.448, 5.538], [1.245, 1.846, 4.92], [3.047, 6.553, 6.143], [5.012, 5.428, 7.083], [4.604, 9.013, 2.987], [7.473, 0.153, 3.052], [7.209, 6.183, 1.056], [7.927, 8.886, 5.749], [1.811, 5.715, 0.426], [4.793, 4.631, 10.113], [4.846, 5.823, 2.96], [8.523, 1.404, 8.888], [1.986, 1.568, 0.646], [6.921, 6.837, 3.775], [3.702, 3.823, 4.828], [9.275, 4.215, 0.24]], "Y": [[1.246, 8.672, 1.251], [4.64, 0.965, 5.282], [5.263, 1.769, 1.461], [0.662, 3.366, 8.204], [0.226, 7.171, 8.217], [3.142, 0.238, 8.45], [4.464, 7.548, 0.019]]}}, "run_times": ["a learned potential's quench at 7 K/ps in LAMMPS, 4 melts to a run, 4 runs (396 to 404 atoms): 3,848 to 6,528 s each on 4 vCPUs (AMD EPYC, Intel Xeon).", "a learned potential's quench of 6 small cells in LAMMPS (80 atoms): 378 s on 4 vCPUs (AMD EPYC).", "r²SCAN relaxation, 6 runs (78 to 83 atoms): 38 to 78 s each on 16 vCPUs (AMD EPYC, Intel Xeon).", "r²SCAN single point, 6 runs (78 to 83 atoms): 4 to 12 s each on 16 vCPUs (AMD EPYC, Intel Xeon).", "HSE06 single point, 6 runs (78 to 83 atoms): 10 to 25 s each on 16 vCPUs (AMD EPYC)."]}